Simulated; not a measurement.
{"material": "P-6m2 TaN(10-10) on P4/nmm LaCuOS(001)", "family": "metals on semiconductors and insulators", "design": {"substrate": "LaCuOS", "film": "TaN P-6m2", "fit": 1}, "method": "One abrupt interface between two stoichiometric slabs in vacuum, at 0 K, with the film strained to the substrate. Indices are on the axes of each space group's standard setting. Each crystal was relaxed beforehand in r²SCAN+rVV10 in VASP. The learned potential PET-MAD ranked its faces and endings, and with D3 chose the arrangement, and but for magnetic metals and some other magnets set the film's thinning and inner displacements and each slab's far face, which DFT holds as they are. r²SCAN+rVV10 in our DFT code (PAW, 480 eV, dipole correction) relaxed up to 6 Å on each side of the interface, and the same atoms of each slab alone, for up to three pairs of endings. The values are those of the pair with the highest work of separation less the cost of its two cuts, which is the potential's less what the bare slabs gain in DFT. Band edges are those of the unstrained bulk crystals in HSE06, plus any spin–orbit shift from r²SCAN in VASP, lined up by the atoms' potentials in each slab's middle, and followed to the interface along any field there.", "check_against_measurements": {"summary": "The barriers were compared with published measurements on 249 pairs, whatever face was measured and with a pair's two barriers related by its measured gap, and were 0.45 eV off for electrons and 0.53 for holes (root mean square), with the largest misses on wide gaps. Their differences between two substrates under one metal beat predicting none, though for electrons only narrowly without the gaps of over 5 eV, but those between two metals on one substrate didn't: they were 0.44 eV off against 0.38, though 70% of those measured at 0.2 eV or more had the right sign. The works were compared with those of 62 pairs, mostly from liquid drops on ceramics or glass and then raised by 28% (the median by which the solid metals' calculated surface energies exceed their liquids' measured surface tensions), and were 0.76 J/m² too high on average, most of all on nitrides, SiC and diamond, and their differences were worse than predicting none (1.04 against 0.54 J/m²). The dipole is unchecked. Where two metals' barriers were calculated to differ by 0.65 eV or more, the measured difference was typically a third of that, so a ranking of metals is the calculation's, and may not hold in real contacts. The 25 electron barriers that were calculated at 0.6 eV or less, with 1.5 eV or more for holes, were 0.5 eV too low on average. About a fifth of the library was added after this comparison: most of its magnets, ordered alloys and semimetals, every crystal of over 24 atoms, and those with Pr, Nd or a noble gas. Eleven electron barriers with those metals, seven of them Cr's, were then 0.77 eV off, or 0.43 without Cr on BN, which was 2.2 eV too low. Three more were stopped unfinished.", "properties": {"electron barrier": {"bar": "missed, with an error in a change of substrate of 0.63 eV, against a bar of 0.40 and 1.31 for predicting no change", "least_change_taken_as_resolved": "0.65 eV"}, "hole barrier": {"bar": "missed, with an error in a change of substrate of 0.80 eV, against a bar of 0.40 and 1.71 for predicting no change", "least_change_taken_as_resolved": "0.8 eV"}}, "failed": {"a barrier's change between two metals on one substrate": "an error of 0.44 eV, against a bar of 0.40 and 0.38 for predicting no change", "work of separation": "an error in a change of 1.04 J/m², against a bar of 0.45 and 0.54 for predicting no change"}}, "known_limit": "Against measurements of liquid metals on crystals with a gap, this method's works of separation did worse than predicting no change. They are those of ideal, clean faces, and can be many times the measured ones, above all on diamond, SiC and nitrides.", "warnings": ["Nothing tests how far the two crystals would react in time, or whether this interface could be grown. Other faces, endings or oxygen contents can give very different values."], "caution": "Some of these results are doubtful; see the notes after them.", "substrate": {"formula": "LaCuOS", "space_group": "P4/nmm", "lattice_lengths_A": [3.965, 3.965, 8.464], "face": "(001)", "cells_in_the_ending": 1, "outer_planes_before_relaxing": "Cu, S at 1.3 Å, La at 3.0 Å (the cut goes through a plane of Cu₂, and leaves it partly filled, with Cu)", "on_the_relaxed_bare_face": "each element's outermost atom lies at a depth of 0.0 Å for Cu, 0.8 Å for S, 2.5 Å for La and 3.8 Å for O", "hse06_gap_eV": 2.86, "r2scan_rvv10_gap_without_spin_orbit_coupling_eV": 1.91, "spin_orbit_coupling_included": true, "bare_ionisation_energy_eV": 5.02, "bare_electron_affinity_eV": 2.17}, "film": {"formula": "TaN", "space_group": "P-6m2", "lattice_lengths_A": [2.931, 2.931, 2.881], "face": "(10-10)", "cells_in_the_ending": 1, "outer_planes_before_relaxing": "N, Ta at 0.8 Å, N at 2.5 Å", "on_the_relaxed_bare_face": "each element's outermost atom lies at a depth of 0.0 Å for N and 0.7 Å for Ta", "note": "The lattice lengths are the unstrained crystal's, and the bare levels the strained film's.", "bare_work_function_eV": 5.53}, "fit": "2 cells of TaN(10-10) on 1 of LaCuOS(001), with [1-21-3] along [100], in 15.7 Å² and 44 atoms; the film is strained by −2.7% and −4.3% in the plane and +1.7% along its normal", "values": {"electron_barrier_eV": 2.37, "hole_barrier_eV": 0.48, "work_of_separation_J_per_m2": 1.31, "shortest_distance_across_A": 1.95, "interface_dipole_eV": 0.99}, "standard_errors": {"electron_barrier_eV": 0.2, "hole_barrier_eV": 0.2, "interface_dipole_eV": 0.2}, "definitions": {"electron_barrier_eV": "The substrate's conduction edge less the Fermi level.", "hole_barrier_eV": "The Fermi level less the substrate's valence edge.", "work_of_separation_J_per_m2": "The energy to part the interface into two relaxed slabs, with the film still strained.", "shortest_distance_across_A": "The shortest distance between an atom of the substrate and one of the film.", "interface_dipole_eV": "How far joining raises the film's levels against the substrate's, from where a common vacuum level puts them.", "standard_errors": "Rough allowances for tied endings, a field in a slab, charge in r²SCAN's bands or a semimetal's gap on the k-mesh. They aren't statistical, and leave out the method's own error."}, "search": ["the learned potential PET-MAD, with D3's dispersion, relaxed 32 placings, and has a work of separation of 1.48 J/m² for this one", "LaCuOS ends, before relaxing and in one cell of its face, in Cu, S at 1.3 Å, La at 3.0 Å (the cut goes through a plane of Cu₂, and leaves it partly filled, with Cu)", "TaN ends, before relaxing and in one cell of its face, in N, Ta at 0.8 Å, N at 2.5 Å"], "other_endings": [], "bonding": "shortest distance across 1.95 Å (N–Cu, the film's atom first); contacts within 1.17 times their covalent radii and 0.7 Å of both atoms' shortest: N–Cu 6.4 per nm² at 1.95 Å", "structure": {"cell_A": [[3.965, 0.0, 0.0], [0.0, 3.965, 0.0], [0.0, 0.0, 51.2]], "symbols": "Cu S La O O La S Cu Cu S La O O La S Cu Cu S La O O La S Cu Ta N Ta N Ta N Ta N Ta N Ta N Ta N Ta N Ta N Ta N", "substrate_atoms": 24, "positions_from_the_learned_potential_A": [[3.96, 3.95, 6.79], [0.0, 1.97, 7.58], [1.98, 0.0, 9.33], [0.0, 0.0, 10.57], [1.98, 1.98, 10.58], [0.0, 1.98, 11.85], [1.98, 0.0, 13.44], [0.0, 0.0, 14.79], [1.98, 1.98, 14.79], [0.0, 1.98, 16.13], [1.98, 0.0, 17.75], [0.0, 0.0, 19.02], [1.98, 1.98, 19.02], [0.0, 1.98, 20.28], [1.98, 0.0, 21.9], [0.0, 0.0, 23.25], [1.98, 1.98, 23.25], [0.0, 1.98, 24.6], [1.98, 0.0, 26.26], [3.96, 0.01, 27.47], [1.98, 1.99, 27.5], [3.96, 1.99, 28.78], [1.98, 0.01, 30.34], [1.98, 1.98, 31.43], [3.96, 2.12, 44.41], [1.97, 2.12, 43.51], [2.97, 3.11, 41.82], [0.98, 3.11, 40.95], [3.96, 2.11, 39.25], [1.98, 2.11, 38.37], [2.97, 3.11, 36.66], [0.99, 3.1, 35.8], [1.98, 0.13, 34.03], [1.98, 2.11, 33.36], [1.97, 0.14, 44.41], [3.96, 0.14, 43.51], [0.98, 1.13, 41.82], [2.97, 1.13, 40.95], [1.98, 0.13, 39.25], [3.96, 0.13, 38.37], [0.99, 1.12, 36.66], [2.97, 1.13, 35.8], [3.96, 2.11, 34.05], [3.96, 0.13, 33.38]], "relaxed_positions_A": [[3.96, 3.95, 6.79], [0.0, 1.97, 7.58], [1.98, 0.0, 9.33], [0.0, 0.0, 10.57], [1.98, 1.98, 10.58], [0.0, 1.98, 11.85], [1.98, 0.0, 13.44], [0.0, 0.0, 14.79], [1.98, 1.98, 14.79], [0.0, 1.98, 16.13], [1.98, 0.0, 17.75], [0.0, 0.0, 19.02], [1.98, 1.98, 19.02], [0.0, 1.98, 20.28], [1.98, 0.0, 21.9], [0.0, 0.0, 23.25], [1.98, 1.98, 23.25], [0.0, 1.98, 24.6], [1.98, 0.01, 26.26], [3.96, 0.01, 27.48], [1.98, 1.99, 27.5], [3.96, 1.99, 28.78], [1.98, 0.01, 30.39], [1.98, 1.98, 31.48], [3.96, 2.11, 44.47], [1.97, 2.11, 43.58], [2.97, 3.1, 41.89], [0.98, 3.1, 41.01], [3.96, 2.1, 39.31], [1.98, 2.1, 38.44], [2.97, 3.09, 36.72], [0.99, 3.09, 35.85], [1.98, 0.12, 34.1], [1.98, 2.1, 33.43], [1.98, 0.13, 44.47], [3.96, 0.12, 43.58], [0.98, 1.11, 41.89], [2.97, 1.11, 41.01], [1.98, 0.12, 39.31], [3.96, 0.12, 38.44], [0.99, 1.11, 36.72], [2.97, 1.11, 35.85], [3.96, 2.11, 34.12], [3.96, 0.12, 33.45]], "largest_force_eV_per_A": 0.018}, "notes_on_the_results": {"warnings": ["LaCuOS's bare levels, and so the dipole, are those of its partly filled plane, and may be far from a real surface's. So may the line-up, where the crystals hardly bond.", "The Fermi level has reached r²SCAN's own valence band, whose carriers hold it back, so the barriers are less sure. The edges are read just behind the relaxed atoms."]}, "run_times": ["structure search with the learned potential PET-MAD and D3 (44 atoms): 65 s on 16 vCPUs (Intel Xeon).", "r²SCAN+rVV10 potentials and edges of a bulk crystal in our DFT code (8 atoms): 4 s on 16 vCPUs (AMD EPYC).", "HSE06 band edges of a bulk crystal in our DFT code (8 atoms): 9 s on 16 vCPUs (AMD EPYC).", "r²SCAN+rVV10 relaxation of a slab in our DFT code, 3 runs (20 to 44 atoms): 27 to 132 s each on 16 vCPUs (AMD EPYC, Intel Xeon).", "r²SCAN+rVV10 single point of a slab in our DFT code, 3 runs (20 to 44 atoms): 20 to 186 s each on 16 vCPUs (Intel Xeon)."]}